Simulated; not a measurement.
{"property": "nucleation of a metal on a surface: a small cluster, flat against heaped", "metal": "In", "atoms": 4, "substrate": "bare TaC(100)", "series": ["In clusters on bare TaC(100), by the number of atoms", "Clusters of 4 atoms on bare TaC(100), by the metal", "Clusters of 4 In atoms, by the substrate"], "slab": "The slab was cut from the bulk crystal, with 4 atomic layers. The lowest 2 are held at the bulk's places. Its cell has 104 atoms. ", "method": "Plane-wave PAW DFT, with a dipole correction, a 3×3 k-mesh and 0.15 eV of Gaussian smearing, from which the energies are extrapolated to none. r²SCAN+rVV10 (cutoff 450 eV) chose the structures. RPBE (420 eV) and PBEsol (420 eV) relaxed those again wherever they give a value, with no wider search. All are on r²SCAN+rVV10's lattice. In the DFT code each final energy had a search for lower electronic states with collinear spins, which doesn't try every magnetic order. There is no spin–orbit, zero-point or thermal term, and no vibrations were calculated. The free atom is in each method's lowest state, which needn't be the real atom's.", "search": "The learned potentials PET-MAD-S v1.6.0 and PET-OMat-S v1.0.0 (with D3) and a third one relaxed 466 random, grown and altered starts, and any that split or came within 4.3 Å of its periodic image was dropped. r²SCAN+rVV10 at 450 eV on a 2×2 k-mesh shifted off Γ began to relax 14 of their low structures, and went on with 5, of which 2 had the full settings. A potential also chose some of the relaxations' steps, but every structure here ends on DFT's own forces (at most 0.06 eV/Å, or 0.08 in the other relaxed methods).", "definitions": "A cluster is heaped if an atom sits on top of others, or stands over 1.2 Å above one and clearly further from the slab, so an upright one counts. Any other is called flat, and can be tilted, puckered or even three-dimensional. Either may be a saddle. One under which a bond of the slab has parted counts apart, as reacted. Reactions, alloying and defects weren't searched for. But for their difference, the energies are of the lower of flat and heaped, and a positive binding is a gain.", "known_errors": "This method missed our own marks against measurements. In r²SCAN+rVV10, dimers' binding on metals had a median error of 47% (0.09 eV; always guessing the measured median gives 34%), too strong in 6 of 14, with the right sign in 10 of 11 changes over 0.1 eV. Lone atoms' binding, nearly all on metals, had a median error of 26% (0.53 eV; always guessing the measured median gives 15%), too strong in 21 of 26, with the right sign in 48 of 62 changes over 0.1 eV. Whether the flat cluster of six is the lower gave the observed wetting in 50 of 59 pairs, and wrongly said 'wets' in 9 and 'does not wet' in 0, while guessing that metals alone are wetted gets 50. No nitride, silica or passivated face was among these. A search of twice the effort from another seed, on 25 random pairs of this sort, ended over 0.1 eV lower for 8 of 129 structures and as much higher for 1 (by at most 1.2 eV, or 11% of that one's binding against free atoms). It found 6 forms that the first hadn't, and missed 3. With a denser mesh (and a metal one layer thicker) or a wider sheet, the binding per atom of 12 clusters of four against free atoms moved by at most 0.09 eV (2%). Heaped less flat moved by at most 0.11 eV (10% of its mean size), but for one case whose new search missed the lowest heap, by 2.0 eV.", "energies_eV": {"heaped less flat, for the whole cluster (positive if flat is lower)": {"r²SCAN+rVV10": 1.23, "PBEsol": 1.16}, "binding per atom, against lone adatoms": {"r²SCAN+rVV10": 0.37, "RPBE": 0.34, "PBEsol": 0.37}, "binding of the last atom, against a lone adatom": {"r²SCAN+rVV10": 0.61, "RPBE": 0.54, "PBEsol": 0.62}, "binding per atom, against free atoms": {"r²SCAN+rVV10": 2.84, "RPBE": 2.03, "PBEsol": 2.86}, "binding against two clusters, of 2 and 2 atoms": {"r²SCAN+rVV10": 0.41, "RPBE": 0.38, "PBEsol": 0.43}}, "agreement_on_the_sign": {"heaped less flat, for the whole cluster (positive if flat is lower)": "all 2 methods agree", "binding per atom, against lone adatoms": "all 3 methods agree"}, "changes_of_form": ["In RPBE the heaped cluster became flat."], "structures_in_r²SCAN+rVV10": {"surface_cell_ang": [[11.35, 0.0], [0.0, 11.35]], "flat": {"shape": "planar", "raised_atoms": 0, "distances_between_neighbours_ang": [3.2, 3.2, 3.2, 3.2], "each_atom's_nearest_in_the_slab_ang": ["C 2.41", "C 2.40", "C 2.40", "C 2.41"], "heights_over_the_clean_slab's_highest_atom_but_H_ang": [2.34, 2.34, 2.34, 2.34], "largest_move_of_a_slab_atom_but_H_ang": 0.07, "bader_charge_e": 0.45, "atoms'_Hirshfeld_moments_muB": [0.0, 0.0, 0.0, 0.0], "moment_of_the_cell_muB": 0.0, "work_function_eV": 4.16, "binding_within_the_cluster_lifted_off_and_frozen_eV": 4.75, "binding_of_that_frozen_cluster_to_the_slab_eV": 6.61, "distance_to_its_periodic_image_ang": 7.0, "atoms_from_its_middle_ang": ["In 2.22 0.44 0.00", "In -0.44 2.22 0.00", "In 0.44 -2.22 0.00", "In -2.22 -0.44 0.00"], "nearest_slab_atoms_ang": ["C -0.44 2.18 -2.41", "C 0.44 -2.18 -2.41", "C 2.18 0.44 -2.41", "C -2.18 -0.44 -2.41", "Ta -4.39 -0.88 -2.48", "Ta 0.88 -4.39 -2.48", "Ta 4.39 0.88 -2.48", "Ta -0.88 4.39 -2.48", "Ta -1.77 -2.65 -2.49", "Ta 1.77 2.65 -2.49", "Ta 2.65 -1.77 -2.49", "Ta -2.65 1.77 -2.49", "Ta 0.00 0.00 -2.48"]}, "heaped": {"shape": "three-dimensional", "raised_atoms": 1, "distances_between_neighbours_ang": [2.94, 2.95, 2.96, 3.39], "each_atom's_nearest_in_the_slab_ang": ["Ta 4.40", "C 2.82, Ta 2.88, C 2.89, Ta 3.10", "C 2.34", "C 2.34"], "heights_over_the_clean_slab's_highest_atom_but_H_ang": [4.26, 2.37, 2.25, 2.25], "largest_move_of_a_slab_atom_but_H_ang": 0.09, "bader_charge_e": 0.4, "atoms'_Hirshfeld_moments_muB": [0.0, 0.0, 0.0, 0.0], "moment_of_the_cell_muB": 0.0, "work_function_eV": 4.02, "binding_within_the_cluster_lifted_off_and_frozen_eV": 4.68, "binding_of_that_frozen_cluster_to_the_slab_eV": 5.44, "distance_to_its_periodic_image_ang": 7.4, "atoms_from_its_middle_ang": ["In -0.08 -0.09 1.48", "In -1.28 -2.00 -0.41", "In -0.73 1.99 -0.53", "In 2.08 0.10 -0.53"], "nearest_slab_atoms_ang": ["C 1.85 -0.04 -2.86", "C -0.76 1.70 -2.86", "C 0.12 -2.66 -2.77", "Ta -2.11 -3.14 -2.92", "C -2.53 -0.90 -2.77", "Ta -0.31 -0.44 -2.90", "Ta -1.21 3.93 -2.92", "Ta 4.08 0.41 -2.92", "Ta 1.47 2.22 -2.93", "Ta 2.30 -2.25 -2.94", "Ta -2.98 1.27 -2.94"]}}, "lone_adatom": {"binding_against_the_free_atom_eV": {"r²SCAN+rVV10": 2.47, "RPBE": 1.7, "PBEsol": 2.49}, "in_r²SCAN+rVV10": {"each_atom's_nearest_in_the_slab_ang": ["C 2.32"], "heights_over_the_clean_slab's_highest_atom_but_H_ang": [2.26], "largest_move_of_a_slab_atom_but_H_ang": 0.07, "bader_charge_e": 0.11, "atoms'_Hirshfeld_moments_muB": [0.0], "moment_of_the_cell_muB": 0.0, "work_function_eV": 3.94}}, "free_atom's_unpaired_electrons": {"r²SCAN+rVV10": 1.0, "RPBE": 1.0, "PBEsol": 1.0}, "clean_slab_in_r²SCAN+rVV10": {"work_function_eV": 3.57}, "other_runs": "Those of the lone adatom, the clean slab and the other references are in this pair's record of two atoms, and each smaller cluster's in its own.", "run_times": ["relaxations with a learned potential, and not DFT, 4 runs (108 atoms): 1 to 15 s each on one shared H100.", "search for a cluster's structures on the learned potential PET-MAD-S v1.6.0 (108 atoms): 384 s on 8 vCPUs (Intel Xeon).", "search for a cluster's structures on the learned potential PET-OMat-S v1.0.0 (108 atoms): 232 s on 8 vCPUs (Intel Xeon).", "r²SCAN+rVV10 points of a first look at a cluster, in the DFT code, 5 runs (108 atoms): 11 to 14 s each on one H100.", "r²SCAN+rVV10 points of a first look at a cluster (first steps chosen on PET-OMat-S v1.0.0, corrected to them), in the DFT code, 5 runs (108 atoms): 17 to 32 s each on one H100.", "r²SCAN+rVV10 points of a first look at a cluster (first steps chosen on PET-MAD-S v1.6.0, corrected to them), in the DFT code, 4 runs (108 atoms): 20 to 21 s each on one H100.", "r²SCAN+rVV10 points that relax a cluster (first steps chosen on PET-MAD-S v1.6.0, corrected to them), in the DFT code, 2 runs (108 atoms): 19 to 73 s each on one H100.", "r²SCAN+rVV10 points that relax a cluster (first steps chosen on PET-OMat-S v1.0.0, corrected to them), in the DFT code, 3 runs (108 atoms): 16 to 37 s each on one H100.", "r²SCAN+rVV10 points that relax a cluster, with the search for lower states (first steps chosen on PET-MAD-S v1.6.0, corrected to them), in the DFT code (108 atoms): 58 s on one H100.", "r²SCAN+rVV10 points that relax a cluster, with the search for lower states (first steps chosen on PET-OMat-S v1.0.0, corrected to them), in the DFT code (108 atoms): 65 s on one H100.", "RPBE points that relax a cluster, with the search for lower states (first steps chosen on PET-MAD-S v1.6.0, corrected to them), in the DFT code (108 atoms): 39 s on one H100.", "PBEsol points that relax a cluster, with the search for lower states (first steps chosen on PET-MAD-S v1.6.0, corrected to them), in the DFT code (108 atoms): 37 s on one H100.", "r²SCAN+rVV10 single points of a cluster lifted off its slab, with the search for lower states, in the DFT code, 2 runs (4 atoms): 13 to 16 s each on one H100.", "RPBE points that relax a cluster, with the search for lower states (first steps chosen on PET-OMat-S v1.0.0, corrected to them), in the DFT code (108 atoms): 115 s on one H100.", "RPBE points that relax a cluster, with the search for lower states, in the DFT code (108 atoms): 36 s on one H100.", "PBEsol points that relax a cluster, with the search for lower states (first steps chosen on PET-OMat-S v1.0.0, corrected to them), in the DFT code (108 atoms): 39 s on one H100."]}